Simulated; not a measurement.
{"material": "Fm-3m Pd(100) on Ia-3 Sc₂O₃(110)", "family": "metals on semiconductors and insulators", "design": {"substrate": "Sc2O3", "film": "Pd", "fit": 1}, "method": "One abrupt interface between two stoichiometric slabs in vacuum, at 0 K, with the film strained to the substrate. Indices are on the axes of each space group's standard setting. Each crystal was relaxed beforehand in r²SCAN+rVV10 in VASP. The learned potential PET-MAD ranked its faces and endings, and with D3 chose the arrangement, and but for magnetic metals and some other magnets set the film's thinning and inner displacements and each slab's far face, which DFT holds as they are. r²SCAN+rVV10 in our DFT code (PAW, 480 eV, dipole correction) relaxed up to 6 Å on each side of the interface, and the same atoms of each slab alone, for up to three pairs of endings. The values are those of the pair with the highest work of separation less the cost of its two cuts, which is the potential's less what the bare slabs gain in DFT. Band edges are those of the unstrained bulk crystals in HSE06, plus any spin–orbit shift from r²SCAN in VASP, lined up by the atoms' potentials in each slab's middle, and followed to the interface along any field there.", "check_against_measurements": {"summary": "The barriers were compared with published measurements on 249 pairs, whatever face was measured and with a pair's two barriers related by its measured gap, and were 0.45 eV off for electrons and 0.53 for holes (root mean square), with the largest misses on wide gaps. Their differences between two substrates under one metal beat predicting none, though for electrons only narrowly without the gaps of over 5 eV, but those between two metals on one substrate didn't: they were 0.44 eV off against 0.38, though 70% of those measured at 0.2 eV or more had the right sign. The works were compared with those of 62 pairs, mostly from liquid drops on ceramics or glass and then raised by 28% (the median by which the solid metals' calculated surface energies exceed their liquids' measured surface tensions), and were 0.76 J/m² too high on average, most of all on nitrides, SiC and diamond, and their differences were worse than predicting none (1.04 against 0.54 J/m²). The dipole is unchecked. Where two metals' barriers were calculated to differ by 0.65 eV or more, the measured difference was typically a third of that, so a ranking of metals is the calculation's, and may not hold in real contacts. The 25 electron barriers that were calculated at 0.6 eV or less, with 1.5 eV or more for holes, were 0.5 eV too low on average. About a fifth of the library was added after this comparison: most of its magnets, ordered alloys and semimetals, every crystal of over 24 atoms, and those with Pr, Nd or a noble gas. Eleven electron barriers with those metals, seven of them Cr's, were then 0.77 eV off, or 0.43 without Cr on BN, which was 2.2 eV too low. Three more were stopped unfinished.", "properties": {"electron barrier": {"bar": "missed, with an error in a change of substrate of 0.63 eV, against a bar of 0.40 and 1.31 for predicting no change", "least_change_taken_as_resolved": "0.65 eV"}, "hole barrier": {"bar": "missed, with an error in a change of substrate of 0.80 eV, against a bar of 0.40 and 1.71 for predicting no change", "least_change_taken_as_resolved": "0.8 eV"}}, "failed": {"a barrier's change between two metals on one substrate": "an error of 0.44 eV, against a bar of 0.40 and 0.38 for predicting no change", "work of separation": "an error in a change of 1.04 J/m², against a bar of 0.45 and 0.54 for predicting no change"}}, "known_limit": "Against measurements of liquid metals on crystals with a gap, this method's works of separation did worse than predicting no change. They are those of ideal, clean faces, and can be many times the measured ones, above all on diamond, SiC and nitrides.", "warnings": ["Only those faces of Sc₂O₃ that have small cells were tried, so it may have one of lower energy.", "Nothing tests how far the two crystals would react in time, or whether this interface could be grown. Other faces, endings or oxygen contents can give very different values."], "substrate": {"formula": "Sc2O3", "space_group": "Ia-3", "lattice_lengths_A": [9.841, 9.841, 9.841], "face": "(110)", "cells_in_the_ending": 1, "outer_planes_before_relaxing": "Sc₃O₃, ScO₃ at 0.4 Å, ScO₃ at 1.8 Å, Sc₃O₂ at 2.1 Å", "on_the_relaxed_bare_face": "each element's outermost atom lies at a depth of 0.0 Å for O and 0.1 Å for Sc", "hse06_gap_eV": 5.69, "r2scan_rvv10_gap_without_spin_orbit_coupling_eV": 4.42, "spin_orbit_coupling_included": false, "bare_ionisation_energy_eV": 6.5, "bare_electron_affinity_eV": 0.82}, "film": {"formula": "Pd", "space_group": "Fm-3m", "lattice_lengths_A": [3.897, 3.897, 3.897], "face": "(100)", "cells_in_the_ending": 1, "outer_planes_before_relaxing": "Pd, Pd at 1.9 Å", "note": "The lattice lengths are the unstrained crystal's, and the bare levels the strained film's.", "bare_work_function_eV": 5.18}, "fit": "9 cells of Pd(100) on 1 of Sc₂O₃(110), with [011] along [1-1-1], in 68.5 Å² and 174 atoms; the film is strained by +3.1% and −2.8% in the plane and −0.1% along its normal", "values": {"electron_barrier_eV": 2.9, "hole_barrier_eV": 2.79, "work_of_separation_J_per_m2": 1.46, "shortest_distance_across_A": 2.08, "interface_dipole_eV": 1.46}, "standard_errors": {"work_of_separation_J_per_m2": 0.01, "interface_dipole_eV": 0.07}, "definitions": {"electron_barrier_eV": "The substrate's conduction edge less the Fermi level.", "hole_barrier_eV": "The Fermi level less the substrate's valence edge.", "work_of_separation_J_per_m2": "The energy to part the interface into two relaxed slabs, with the film still strained.", "shortest_distance_across_A": "The shortest distance between an atom of the substrate and one of the film.", "interface_dipole_eV": "How far joining raises the film's levels against the substrate's, from where a common vacuum level puts them.", "standard_errors": "Rough allowances for tied endings, a field in a slab, charge in r²SCAN's bands or a semimetal's gap on the k-mesh. They aren't statistical, and leave out the method's own error."}, "search": ["the learned potential PET-MAD, with D3's dispersion, relaxed 32 placings of 2 pairs of endings, and has a work of separation of 1.52 J/m² for this one", "Sc₂O₃ ends, before relaxing and in one cell of its face, in Sc₃O₃, ScO₃ at 0.4 Å, ScO₃ at 1.8 Å, Sc₃O₂ at 2.1 Å"], "other_endings": ["in the same DFT with Sc₂O₃ ending in ScO₃, Sc₃O₂ at 0.4 Å, O at 0.6 Å, Sc₃O₃ at 2.0 Å, which ranks 0.02 J/m² behind: electron barrier 2.89 eV, hole barrier 2.79 eV, dipole +1.31 eV and work of separation 1.44 J/m², with a bare ionisation energy of 6.65 eV for Sc₂O₃ and Pd–O nearest across (its joined cell's furthest atom, of O, moved 0.30 Å)", "another pair of endings ties with the first, in this ranking or in the potential's alone, so its values could have come first"], "bonding": "shortest distance across 2.08 Å (Pd–O, the film's atom first); contacts within 1.17 times their covalent radii and 0.7 Å of both atoms' shortest: Pd–O 5.8 per nm² at 2.08–2.29 Å, Pd–Sc 8.8 per nm² at 2.71–3.15 Å", "structure": {"cell_A": [[8.523, 0.0, 0.0], [-2.841, 8.035, 0.0], [0.0, 0.0, 44.8]], "symbols": "O Sc O O Sc Sc O Sc O O Sc O O O Sc Sc O O O Sc O Sc O O Sc Sc O Sc O O Sc O O O Sc Sc O O O Sc O Sc O O Sc Sc O Sc O O Sc O O O Sc Sc O O O Sc O Sc O O Sc Sc O Sc O O Sc O O O Sc Sc O O O Sc O Sc O O Sc Sc O Sc O O Sc O O O Sc Sc O O O Sc O Sc O O Sc Sc O Sc O O Sc O O O Sc Sc O O O Sc Pd Pd Pd Pd Pd Pd Pd Pd Pd Pd Pd Pd Pd Pd Pd Pd Pd Pd Pd Pd Pd Pd Pd Pd Pd Pd Pd Pd Pd Pd Pd Pd Pd Pd Pd Pd Pd Pd Pd Pd Pd Pd Pd Pd Pd Pd Pd Pd Pd Pd Pd Pd Pd Pd", "substrate_atoms": 120, "positions_from_the_learned_potential_A": [[5.07, 3.94, 6.81], [1.15, 2.23, 7.06], [7.68, 1.97, 6.89], [2.6, 6.44, 7.02], [1.4, 8.0, 7.24], [7.05, 4.0, 7.23], [3.16, 1.71, 7.04], [4.49, 5.79, 7.4], [-1.93, 6.01, 7.39], [0.7, 4.11, 7.37], [4.39, 2.84, 8.4], [0.42, 7.02, 8.64], [0.93, 1.19, 8.72], [5.23, 0.88, 8.69], [7.3, 1.27, 8.79], [1.64, 5.3, 8.71], [4.75, 7.26, 8.95], [6.46, 3.25, 9.0], [3.64, 4.73, 8.94], [-1.66, 7.12, 9.04], [0.83, 4.02, 10.2], [4.04, 0.14, 10.34], [3.5, 2.23, 10.27], [6.35, 5.68, 10.48], [1.42, 2.01, 10.57], [4.25, 6.02, 10.56], [2.17, 6.35, 10.6], [-1.21, 3.86, 10.8], [7.85, 1.78, 10.8], [-0.8, 8.02, 10.87], [1.62, 4.88, 12.02], [4.86, 7.31, 12.11], [4.86, 0.72, 12.11], [3.78, 4.79, 12.18], [4.06, 2.73, 12.27], [-1.62, 6.74, 12.27], [6.09, 3.15, 12.36], [1.9, 2.82, 12.43], [-0.41, 5.01, 12.43], [6.9, 1.15, 12.52], [-0.67, 7.93, 13.69], [4.06, 6.17, 13.76], [1.9, 5.99, 13.76], [-0.41, 2.16, 13.93], [-1.42, 4.02, 14.01], [4.26, 0.0, 14.01], [6.09, 5.88, 14.08], [1.62, 1.87, 14.26], [3.78, 2.05, 14.26], [6.35, 0.1, 14.33], [-1.22, 6.89, 15.5], [6.09, 3.02, 15.58], [3.78, 5.22, 15.59], [-0.41, 4.89, 15.66], [1.62, 5.31, 15.75], [7.31, 1.29, 15.75], [1.9, 3.25, 15.84], [0.82, 7.31, 15.91], [0.82, 0.73, 15.91], [4.06, 3.16, 16.0], [3.66, 8.03, 17.17], [6.9, 4.16, 17.24], [-2.17, 6.26, 17.24], [3.51, 1.68, 17.41], [4.26, 6.03, 17.49], [1.42, 2.01, 17.49], [-0.67, 2.34, 17.56], [1.62, 7.89, 17.74], [2.17, 5.8, 17.74], [4.86, 4.02, 17.81], [7.31, 0.86, 18.98], [2.02, 3.29, 19.06], [-0.82, 4.74, 19.07], [0.94, 0.77, 19.14], [-1.62, 6.74, 19.23], [4.06, 2.73, 19.23], [0.41, 7.17, 19.32], [4.74, 6.84, 19.39], [5.27, 1.0, 19.39], [1.22, 5.17, 19.48], [5.01, 3.92, 20.65], [1.22, 2.15, 20.72], [7.58, 1.97, 20.72], [2.43, 6.17, 20.89], [4.26, 0.0, 20.97], [-1.42, 4.02, 20.97], [3.25, 1.86, 21.04], [4.46, 5.88, 21.22], [-1.9, 6.07, 21.22], [0.67, 4.12, 21.29], [4.47, 2.87, 22.44], [0.4, 7.03, 22.54], [0.94, 1.17, 22.52], [5.26, 0.86, 22.62], [7.29, 1.28, 22.66], [1.64, 5.31, 22.69], [4.74, 7.26, 22.78], [6.5, 3.3, 22.84], [3.67, 4.75, 22.86], [-1.64, 7.17, 22.92], [0.84, 4.0, 24.12], [4.04, 0.11, 24.19], [3.48, 2.18, 24.13], [6.33, 5.72, 24.36], [1.39, 1.99, 24.42], [4.23, 6.02, 24.5], [2.17, 6.35, 24.49], [-1.24, 3.88, 24.69], [7.85, 1.77, 24.61], [-0.83, 8.03, 24.79], [1.65, 4.83, 25.86], [4.91, 7.37, 26.07], [4.8, 0.67, 26.05], [3.72, 4.73, 25.97], [4.02, 2.74, 26.04], [-1.66, 6.77, 26.07], [6.04, 3.08, 26.03], [1.89, 2.76, 26.28], [-0.35, 5.18, 26.24], [6.74, 1.15, 26.19], [0.77, 1.12, 37.99], [-0.65, 2.46, 36.08], [0.77, 1.13, 34.15], [-0.66, 2.46, 32.22], [0.74, 1.11, 30.28], [-0.64, 2.44, 28.39], [-2.07, 6.48, 37.99], [5.03, 7.82, 36.08], [-2.07, 6.48, 34.15], [5.03, 7.81, 32.22], [-2.09, 6.46, 30.25], [5.0, 7.74, 28.23], [6.45, 3.8, 37.99], [5.03, 5.14, 36.08], [6.45, 3.8, 34.15], [5.04, 5.15, 32.22], [6.47, 3.82, 30.29], [5.0, 5.08, 28.28], [3.61, 1.12, 37.99], [2.19, 2.46, 36.08], [3.61, 1.13, 34.15], [2.18, 2.46, 32.24], [3.59, 1.14, 30.3], [2.14, 2.45, 28.31], [0.77, 6.48, 37.99], [-0.65, 7.82, 36.08], [0.77, 6.48, 34.15], [-0.66, 7.82, 32.2], [0.78, 6.52, 30.28], [-0.69, 7.84, 28.38], [0.77, 3.8, 37.99], [-0.65, 5.14, 36.08], [0.77, 3.8, 34.15], [-0.65, 5.15, 32.23], [0.76, 3.81, 30.34], [-0.63, 5.12, 28.3], [6.45, 1.12, 37.99], [5.03, 2.46, 36.08], [6.45, 1.13, 34.15], [5.04, 2.47, 32.22], [6.47, 1.08, 30.28], [5.04, 2.44, 28.49], [3.61, 6.48, 37.99], [2.19, 7.82, 36.08], [3.61, 6.48, 34.15], [2.19, 7.83, 32.22], [3.61, 6.5, 30.26], [2.02, 7.81, 28.13], [3.61, 3.8, 37.99], [2.19, 5.14, 36.08], [3.61, 3.8, 34.15], [2.19, 5.16, 32.23], [3.6, 3.81, 30.33], [2.18, 5.14, 28.47]], "relaxed_positions_A": [[5.07, 3.94, 6.81], [1.15, 2.23, 7.06], [7.68, 1.97, 6.89], [2.6, 6.44, 7.02], [1.4, 8.0, 7.24], [7.05, 4.0, 7.23], [3.16, 1.71, 7.04], [4.49, 5.79, 7.4], [-1.93, 6.01, 7.39], [0.7, 4.11, 7.37], [4.39, 2.84, 8.4], [0.42, 7.02, 8.64], [0.93, 1.19, 8.72], [5.23, 0.88, 8.69], [7.3, 1.27, 8.79], [1.64, 5.3, 8.71], [4.75, 7.26, 8.95], [6.46, 3.25, 9.0], [3.64, 4.73, 8.94], [-1.66, 7.12, 9.04], [0.83, 4.02, 10.2], [4.04, 0.14, 10.34], [3.5, 2.23, 10.27], [6.35, 5.68, 10.48], [1.42, 2.01, 10.57], [4.25, 6.02, 10.56], [2.17, 6.35, 10.6], [-1.21, 3.86, 10.8], [7.85, 1.78, 10.8], [-0.8, 8.02, 10.87], [1.62, 4.88, 12.02], [4.86, 7.31, 12.11], [4.86, 0.72, 12.11], [3.78, 4.79, 12.18], [4.06, 2.73, 12.27], [-1.62, 6.74, 12.27], [6.09, 3.15, 12.36], [1.9, 2.82, 12.43], [-0.41, 5.01, 12.43], [6.9, 1.15, 12.52], [-0.67, 7.93, 13.69], [4.06, 6.17, 13.76], [1.9, 5.99, 13.76], [-0.41, 2.16, 13.93], [-1.42, 4.02, 14.01], [4.26, 0.0, 14.01], [6.09, 5.88, 14.08], [1.62, 1.87, 14.26], [3.78, 2.05, 14.26], [6.35, 0.1, 14.33], [-1.22, 6.89, 15.5], [6.09, 3.02, 15.58], [3.78, 5.22, 15.59], [-0.41, 4.89, 15.66], [1.62, 5.31, 15.75], [7.31, 1.29, 15.75], [1.9, 3.25, 15.84], [0.82, 7.31, 15.91], [0.82, 0.73, 15.91], [4.06, 3.16, 16.0], [3.66, 8.03, 17.17], [6.9, 4.16, 17.24], [-2.17, 6.26, 17.24], [3.51, 1.68, 17.41], [4.26, 6.03, 17.49], [1.42, 2.01, 17.49], [-0.67, 2.34, 17.56], [1.62, 7.89, 17.74], [2.17, 5.8, 17.74], [4.86, 4.02, 17.81], [7.31, 0.86, 18.98], [2.02, 3.29, 19.06], [-0.82, 4.74, 19.07], [0.94, 0.77, 19.14], [-1.62, 6.74, 19.23], [4.06, 2.73, 19.23], [0.41, 7.17, 19.32], [4.74, 6.84, 19.39], [5.27, 1.0, 19.39], [1.22, 5.17, 19.48], [5.01, 3.92, 20.65], [1.22, 2.15, 20.72], [7.58, 1.97, 20.72], [2.43, 6.17, 20.89], [4.26, 0.0, 20.97], [-1.42, 4.02, 20.97], [3.25, 1.86, 21.04], [4.46, 5.88, 21.22], [-1.9, 6.07, 21.22], [0.67, 4.12, 21.29], [4.47, 2.88, 22.45], [0.4, 7.04, 22.54], [0.94, 1.18, 22.52], [5.27, 0.86, 22.62], [7.3, 1.28, 22.67], [1.64, 5.31, 22.69], [4.74, 7.27, 22.78], [6.51, 3.31, 22.84], [3.66, 4.75, 22.87], [-1.65, 7.17, 22.92], [0.85, 4.0, 24.12], [4.04, 0.11, 24.19], [3.48, 2.19, 24.13], [6.33, 5.72, 24.36], [1.4, 1.99, 24.43], [4.23, 6.04, 24.51], [2.16, 6.36, 24.49], [-1.23, 3.89, 24.69], [7.85, 1.77, 24.62], [-0.83, 8.03, 24.78], [1.64, 4.83, 25.86], [4.91, 7.38, 26.05], [4.82, 0.68, 26.04], [3.72, 4.73, 25.96], [4.03, 2.73, 26.03], [-1.66, 6.77, 26.07], [6.04, 3.09, 26.01], [1.9, 2.76, 26.27], [-0.36, 5.18, 26.24], [6.76, 1.17, 26.23], [0.76, 1.11, 38.03], [-0.66, 2.45, 36.11], [0.76, 1.12, 34.18], [-0.66, 2.45, 32.26], [0.73, 1.1, 30.32], [-0.67, 2.43, 28.44], [-2.08, 6.47, 38.03], [5.02, 7.81, 36.11], [-2.08, 6.47, 34.18], [5.02, 7.8, 32.27], [-2.11, 6.44, 30.29], [5.03, 7.75, 28.28], [6.45, 3.79, 38.03], [5.02, 5.13, 36.11], [6.44, 3.79, 34.18], [5.03, 5.13, 32.26], [6.47, 3.81, 30.33], [4.98, 5.08, 28.27], [3.6, 1.11, 38.03], [2.18, 2.45, 36.11], [3.6, 1.12, 34.18], [2.18, 2.45, 32.27], [3.58, 1.12, 30.33], [2.13, 2.44, 28.32], [0.76, 6.47, 38.03], [-0.66, 7.81, 36.11], [0.76, 6.47, 34.18], [-0.67, 7.81, 32.24], [0.77, 6.5, 30.31], [-0.69, 7.82, 28.43], [0.76, 3.79, 38.03], [-0.66, 5.13, 36.11], [0.76, 3.79, 34.18], [-0.66, 5.14, 32.26], [0.76, 3.79, 30.36], [-0.65, 5.11, 28.32], [6.45, 1.11, 38.03], [5.02, 2.45, 36.11], [6.44, 1.12, 34.18], [5.03, 2.46, 32.26], [6.45, 1.06, 30.32], [5.03, 2.44, 28.53], [3.6, 6.47, 38.03], [2.18, 7.81, 36.11], [3.6, 6.47, 34.18], [2.18, 7.81, 32.26], [3.62, 6.49, 30.3], [2.01, 7.81, 28.15], [3.6, 3.79, 38.03], [2.18, 5.13, 36.11], [3.6, 3.79, 34.18], [2.18, 5.14, 32.26], [3.59, 3.79, 30.36], [2.18, 5.14, 28.51]], "largest_force_eV_per_A": 0.057}, "run_times": ["structure search with the learned potential PET-MAD and D3 (174 atoms): 411 s on 16 vCPUs (AMD EPYC).", "r²SCAN+rVV10 potentials and edges of a bulk crystal in our DFT code (40 atoms): 10 s on 16 vCPUs (Intel Xeon).", "HSE06 band edges of a bulk crystal in our DFT code (40 atoms): 41 s on 60 vCPUs (AMD EPYC).", "r²SCAN+rVV10 relaxation of a slab in our DFT code, 5 runs (54 to 174 atoms): 31 to 415 s each on 16 vCPUs (AMD EPYC).", "r²SCAN+rVV10 single point of a slab in our DFT code, 5 runs (54 to 174 atoms): 95 to 419 s each on 16 vCPUs (AMD EPYC, Intel Xeon)."]}